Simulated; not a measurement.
{"property": "nucleation of a metal on a surface: a small cluster, flat against heaped", "metal": "Mo", "atoms": 4, "substrate": "α-cristobalite SiO₂(101) with 4.9 single silanols per nm²", "series": ["Mo clusters on α-cristobalite SiO₂(101) with 4.9 single silanols per nm², by the number of atoms", "Clusters of 4 atoms on α-cristobalite SiO₂(101) with 4.9 single silanols per nm², by the metal", "Clusters of 4 Mo atoms, by the substrate"], "slab": "The slab was cut from the bulk crystal, with two sheets of tetrahedra. Its lowest layers are held at the bulk's places, and their cut bonds are capped with H. Its top was annealed with the learned potential PET-MAD-S 1.6, and r²SCAN+rVV10 then chose among several forms. Its cell has 112 atoms.", "method": "Plane-wave PAW DFT, with a dipole correction, a 2×2 k-mesh and 0.03 eV of Gaussian smearing, from which the energies are extrapolated to none. r²SCAN+rVV10 (cutoff 570 eV) chose the structures. PBEsol (510 eV) and rev-vdW-DF2 (510 eV) relaxed those again wherever they give a value, with no wider search. All are on r²SCAN+rVV10's lattice. HSE06+D3(BJ) (510 eV) gives single points on r²SCAN+rVV10's structures. In the DFT code each final energy had a search for lower electronic states with collinear spins, which doesn't try every magnetic order. There is no spin–orbit, zero-point or thermal term, and no vibrations were calculated. The free atom is in each method's lowest state, which needn't be the real atom's.", "search": "The learned potentials PET-MAD-S v1.6.0 and PET-OMat-S v1.0.0 (with D3) and a third one relaxed 470 random, grown and altered starts, and any that split or came within 4.3 Å of its periodic image was dropped. r²SCAN+rVV10 at 450 eV on a 1×1 k-mesh shifted off Γ began to relax 22 of their low structures, and went on with 9, of which 3 had the full settings. A potential also chose some of the relaxations' steps, but every structure here ends on DFT's own forces (at most 0.06 eV/Å, or 0.08 in the other relaxed methods).", "definitions": "A cluster is heaped if an atom sits on top of others, or stands over 1.2 Å above one and clearly further from the slab, so an upright one counts. Any other is called flat, and can be tilted, puckered or even three-dimensional. Either may be a saddle. One under which a bond of the slab has parted counts apart, as reacted. Reactions, alloying and defects weren't searched for. But for their difference, the energies are of the lower of flat and heaped, and a positive binding is a gain.", "known_errors": "This method missed our own marks against measurements. In r²SCAN+rVV10, dimers' binding on metals had a median error of 47% (0.09 eV; always guessing the measured median gives 34%), too strong in 6 of 14, with the right sign in 10 of 11 changes over 0.1 eV. Lone atoms' binding, nearly all on metals, had a median error of 26% (0.53 eV; always guessing the measured median gives 15%), too strong in 21 of 26, with the right sign in 48 of 62 changes over 0.1 eV. Whether the flat cluster of six is the lower gave the observed wetting in 50 of 59 pairs, and wrongly said 'wets' in 9 and 'does not wet' in 0, while guessing that metals alone are wetted gets 50. No nitride, silica or passivated face was among these. A search of twice the effort from another seed, on 25 random pairs of this sort, ended over 0.1 eV lower for 8 of 129 structures and as much higher for 1 (by at most 1.2 eV, or 11% of that one's binding against free atoms). It found 6 forms that the first hadn't, and missed 3. With a denser mesh (and a metal one layer thicker) or a wider sheet, the binding per atom of 12 clusters of four against free atoms moved by at most 0.09 eV (2%). Heaped less flat moved by at most 0.11 eV (10% of its mean size), but for one case whose new search missed the lowest heap, by 2.0 eV.", "doubts": ["Some of these results are doubtful; see the notes after them."], "note": "Its flat form's atoms differ in height by 0.9 Å, so that form isn't a level layer.", "energies_eV": {"heaped less flat, for the whole cluster (positive if flat is lower)": {"r²SCAN+rVV10": 0.48, "PBEsol": 0.61, "HSE06+D3(BJ)": 0.57}, "binding per atom, against lone adatoms": {"r²SCAN+rVV10": 2.13, "PBEsol": 3.39, "HSE06+D3(BJ)": 1.87}, "binding of the last atom, against a lone adatom": {"r²SCAN+rVV10": 3.83, "PBEsol": 5.04}, "energy per atom over the bulk metal": {"r²SCAN+rVV10": 3.48, "PBEsol": 3.43}, "binding per atom, against free atoms": {"r²SCAN+rVV10": 2.51, "PBEsol": 3.69, "HSE06+D3(BJ)": 2.34}, "binding against two clusters, of 2 and 2 atoms": {"r²SCAN+rVV10": 2.85, "PBEsol": 3.52, "HSE06+D3(BJ)": 2.36}}, "agreement_on_the_sign": {"heaped less flat, for the whole cluster (positive if flat is lower)": "all 3 methods agree", "binding per atom, against lone adatoms": "all 3 methods agree"}, "changes_of_form": ["In rev-vdW-DF2 the flat cluster reacted with the surface."], "reacted_over_the_lowest_intact_in_r²SCAN+rVV10_eV": -1.44, "structures_in_r²SCAN+rVV10": {"surface_cell_ang": [[12.86, 0.0], [-2.05, 12.69]], "flat": {"shape": "three-dimensional", "raised_atoms": 0, "distances_between_neighbours_ang": [2.18, 2.21, 2.27, 2.32, 2.92, 3.11], "each_atom's_nearest_in_the_slab_ang": ["O 2.42", "O 2.24", "O 2.40, O 2.47", "O 2.23, Si 2.45"], "heights_over_the_clean_slab's_highest_atom_but_H_ang": [1.29, 0.77, 0.41, 1.26], "largest_move_of_a_slab_atom_but_H_ang": 0.9, "bader_charge_e": 0.88, "atoms'_Hirshfeld_moments_muB": [0.3, -0.4, -0.1, 0.2], "moment_of_the_cell_muB": 0.0, "highest_filled_and_lowest_empty_level_on_the_mesh_from_the_vacuum_eV": [-3.59, -2.75], "binding_within_the_cluster_lifted_off_and_frozen_eV": 7.28, "binding_of_that_frozen_cluster_to_the_slab_eV": 2.77, "distance_to_its_periodic_image_ang": 10.0, "atoms_from_its_middle_ang": ["Mo 1.42 0.59 0.36", "Mo -0.53 1.40 -0.17", "Mo 0.53 -1.30 -0.52", "Mo -1.41 -0.69 0.33"], "nearest_slab_atoms_ang": ["O -3.11 -1.40 -0.92", "O -0.88 1.12 -2.37", "O 1.38 -3.54 -0.79", "O 3.14 1.60 -1.01", "Si -2.04 -0.18 -1.98", "O 0.60 -2.30 -2.78", "H -3.00 -2.34 -1.13", "Si 1.85 -3.25 -2.35", "H 2.00 -3.86 -0.13", "H 4.00 1.80 -0.60", "Si 0.30 1.66 -3.32", "H -1.39 -4.04 -0.72", "O 3.21 -2.41 -2.28"]}, "heaped": {"shape": "planar", "raised_atoms": 2, "distances_between_neighbours_ang": [2.19, 2.22, 2.22, 2.22, 2.96, 3.0], "each_atom's_nearest_in_the_slab_ang": ["O 2.32", "H 3.02", "O 2.26", "H 2.94"], "heights_over_the_clean_slab's_highest_atom_but_H_ang": [0.88, 2.3, 1.69, 2.6], "largest_move_of_a_slab_atom_but_H_ang": 0.58, "bader_charge_e": 0.2, "atoms'_Hirshfeld_moments_muB": [0.0, 0.0, 0.0, 0.0], "moment_of_the_cell_muB": 0.0, "highest_filled_and_lowest_empty_level_on_the_mesh_from_the_vacuum_eV": [-3.65, -2.51], "binding_within_the_cluster_lifted_off_and_frozen_eV": 7.38, "binding_of_that_frozen_cluster_to_the_slab_eV": 2.19, "distance_to_its_periodic_image_ang": 10.1, "atoms_from_its_middle_ang": ["Mo -1.13 0.29 -0.99", "Mo 1.45 -0.09 0.43", "Mo -0.13 -1.53 -0.18", "Mo -0.19 1.33 0.74"], "nearest_slab_atoms_ang": ["O 0.09 -3.15 -1.74", "O -3.33 0.20 -1.69", "O -2.00 1.59 -3.22", "H -3.92 -0.49 -1.37", "H 0.39 -4.06 -1.58", "H 1.58 2.30 -1.41", "Si -3.35 0.71 -3.26", "Si 0.34 -2.51 -3.25", "O -0.98 -1.69 -3.67"]}, "reacted": {"shape": "planar", "distances_between_neighbours_ang": [2.16, 2.18, 2.24, 2.32, 2.97, 3.04], "each_atom's_nearest_in_the_slab_ang": ["H 1.90, O 2.22", "H 3.09, H 3.14", "H 3.16, H 3.53, H 3.59", "H 1.90, O 2.06, O 2.33"], "heights_over_the_clean_slab's_highest_atom_but_H_ang": [1.74, 3.07, 2.9, 1.05], "slab_bonds_parted": {"H–O": 1}, "largest_move_of_a_slab_atom_but_H_ang": 0.5, "bader_charge_e": 1.21, "atoms'_Hirshfeld_moments_muB": [0.0, 0.0, 0.0, 0.0], "moment_of_the_cell_muB": 0.0, "highest_filled_and_lowest_empty_level_on_the_mesh_from_the_vacuum_eV": [-3.93, -2.67], "distance_to_its_periodic_image_ang": 10.2, "atoms_from_its_middle_ang": ["Mo 1.49 0.20 -0.45", "Mo -1.25 0.25 0.88", "Mo 0.40 -1.26 0.71", "Mo -0.64 0.82 -1.14"], "nearest_slab_atoms_ang": ["H 0.80 1.96 -0.68", "O -1.43 2.41 -2.18", "O 2.67 -0.66 -2.12", "O -1.41 -0.90 -2.51", "H -1.59 -1.46 -1.73", "H 2.59 -1.63 -2.11", "Si -1.06 3.20 -3.51", "H -3.53 2.22 -2.22"]}}, "states_in_HSE06+D3(BJ)": {"flat": {"moment_of_the_cell_muB": 0.0, "highest_filled_and_lowest_empty_level_on_the_mesh_from_the_vacuum_eV": [-3.68, -2.41]}, "heaped": {"moment_of_the_cell_muB": 0.0, "highest_filled_and_lowest_empty_level_on_the_mesh_from_the_vacuum_eV": [-3.67, -2.21]}, "clean slab": {"band_edges_from_the_vacuum_on_a_2x2_mesh_through_Gamma_eV": [-9.17, -1.4]}, "D3's_part_of_heaped_less_flat_which_can_jump_with_coordination_eV": 0.46}, "lone_adatom": {"binding_against_the_free_atom_eV": {"r²SCAN+rVV10": 0.38, "PBEsol": 0.3, "rev-vdW-DF2": 0.34, "HSE06+D3(BJ)": 0.47}, "in_r²SCAN+rVV10": {"each_atom's_nearest_in_the_slab_ang": ["O 2.51, H 2.56, O 2.85"], "heights_over_the_clean_slab's_highest_atom_but_H_ang": [1.02], "largest_move_of_a_slab_atom_but_H_ang": 0.31, "bader_charge_e": 0.17, "atoms'_Hirshfeld_moments_muB": [5.4], "moment_of_the_cell_muB": 6.0, "highest_filled_and_lowest_empty_level_on_the_mesh_from_the_vacuum_eV": [-3.98, -1.86]}}, "free_atom's_unpaired_electrons": {"r²SCAN+rVV10": 6.0, "PBEsol": 6.0, "rev-vdW-DF2": 6.0, "HSE06+D3(BJ)": 6.0}, "bulk_metal_cohesive_energy_eV": {"r²SCAN+rVV10": 5.99, "PBEsol": 7.12, "rev-vdW-DF2": 6.76}, "clean_slab_in_r²SCAN+rVV10": {"band_edges_from_the_vacuum_on_a_2x2_mesh_through_Gamma_eV": [-8.31, -1.59]}, "other_runs": "Those of the lone adatom, the clean slab and the other references are in this pair's record of two atoms, and each smaller cluster's in its own.", "notes_on_the_results": {"doubts": ["Under the flat cluster, a slab atom over 4.5 Å away moved by 1.1 Å, so its energy may include a change of the surface itself.", "Under the heaped cluster, a slab atom over 4.5 Å away moved by 1.0 Å, so its energy may include a change of the surface itself.", "With 1, 2, 3 and 4 Mo a reacted structure lies lower in r²SCAN+rVV10, so the intact ones that the energies use are only metastable.", "The program questioned the state or energy of the lone adatom in HSE06+D3(BJ) (dispersion_reference_change)."]}, "run_times": ["relaxations with a learned potential, and not DFT, 5 runs (116 atoms): 1 to 29 s each on one shared H100.", "search for a cluster's structures on the learned potential PET-MAD-S v1.6.0 (116 atoms): 1,465 s on 8 vCPUs (AMD EPYC).", "search for a cluster's structures on the learned potential PET-OMat-S v1.0.0 (116 atoms): 1,038 s on 8 vCPUs (AMD EPYC).", "r²SCAN+rVV10 points of a first look at a cluster, in the DFT code, 11 runs (116 atoms): 220 to 508 s each on 8 vCPUs (AMD EPYC).", "r²SCAN+rVV10 points of a first look at a cluster (first steps chosen on PET-MAD-S v1.6.0, corrected to them), in the DFT code, 7 runs (116 atoms): 266 to 577 s each on 8 vCPUs (AMD EPYC).", "r²SCAN+rVV10 points of a first look at a cluster (first steps chosen on PET-OMat-S v1.0.0, corrected to them), in the DFT code, 4 runs (116 atoms): 198 to 264 s each on 8 vCPUs (AMD EPYC).", "r²SCAN+rVV10 points that relax a cluster, in the DFT code, 7 runs (116 atoms): 81 to 603 s each on 8 vCPUs (AMD EPYC).", "r²SCAN+rVV10 points that relax a cluster (first steps chosen on PET-MAD-S v1.6.0, corrected to them), in the DFT code, 2 runs (116 atoms): 356 to 1,105 s each on 8 vCPUs (AMD EPYC).", "r²SCAN+rVV10 points that relax a cluster, with the search for lower states, in the DFT code, 3 runs (116 atoms): 299 to 483 s each on 16 vCPUs (AMD EPYC).", "PBEsol points that relax a cluster, with the search for lower states, in the DFT code, 2 runs (116 atoms): 168 to 293 s each on 16 vCPUs (AMD EPYC).", "rev-vdW-DF2 points that relax a cluster, with the search for lower states, in the DFT code, 3 runs (116 atoms): 178 to 745 s each on 16 vCPUs (AMD EPYC).", "HSE06+D3(BJ) single point of a cluster on its slab, with the search for lower states, in the DFT code (116 atoms): 159 s on one H100.", "r²SCAN+rVV10 single points of a cluster lifted off its slab, with the search for lower states, in the DFT code, 2 runs (4 atoms): 165 to 299 s each on 8 vCPUs (AMD EPYC).", "HSE06+D3(BJ) single point of a cluster on its slab, with the search for lower states, in the DFT code (116 atoms): 173 s on one H200."]}